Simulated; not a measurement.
{"film": "amorphous In–Sc oxide (In:Sc = 5:1)", "defect": "an oxygen vacancy", "series": "Oxygen vacancies in amorphous In–Sc oxide (In:Sc = 5:1), from site to site", "method": "Plane-wave PAW DFT in our DFT code, at the one k-point (¼, ¼, ¼) and at the film's own fixed lattice. r²SCAN found the structures, with the middle of a smooth cutoff at 330 eV in the searches and then at 540 eV. HSE06, DD-PBE0 and HISS are single points at those structures, at 510 eV. DD-PBE0 has 1/ε∞ = 0.246 of exact exchange, by the film's calculated ε∞, and HISS is a double range-separated hybrid. An even number of electrons was relaxed without spin, and then tested for a lower magnetic state in r²SCAN, but in the hybrids only at saddles with a narrow gap. \"HSE06, relaxed\" is no single point, but has each structure converged again in HSE06. At each charge DFT relaxed starting structures about the site, and for a full shell that stayed there a learned potential proposed more. The lowest form at the site was taken, which needn't be the lowest in the cell. Where hops were searched, it then settled, step by step, into any lower minimum that it reaches with its electrons kept, either over less than 0.2 eV or, if that minimum is no hop away, by a way no higher than its lowest hop. Values are for the settled form unless they say otherwise. A vacancy lies at that O site of the perfect film which is left over when all O are matched to those by the least movement, so it can move while trapped electrons stay on some of the same metals. An ionised one often settles at another site, and its main level then includes that move. Annealing, which wasn't done, would let an ionised one find lower sites and the glass close up further about it, and so raise its levels. Where no other start held two electrons, some moved metals or an O by 1 to 3 Å to make room for them, and how fast such a form arises is unknown. A hop moves an O or H by over 1.5 Å to another site, or changes what an H is bonded to. It keeps any trapped electrons at every minimum and saddle on its way, and in r²SCAN has a barrier back of at least 0.15 eV. Its barrier is r²SCAN's highest saddle over the start, with no zero-point energy or correction for images. Where it has several, those within 0.1 eV of that one were tested too, and some lower ones, as where its prefactor is large. Its rate adds the waiting time over any of them that lengthens the wait by a quarter or more in some method. An untested one may still be the slowest. A rate is along that one way, and counts no time in any minimum but the start. A hop's end may fall further. A single hop may be undone, so these aren't the activation energies of diffusion. Climbing-image nudged elastic bands (NEBs) ran towards the likeliest neighbouring minima. A saddle was sought at each hump, and any that converged was relaxed down both sides, until saddles, or NEBs with no hump, joined the two ends, or a few rounds had run. The lowest hops found are given, with each sort of end in turn. Rates are from harmonic transition-state theory with quantum modes and no thermal expansion, times Skodje and Truhlar's tunnelling factor for a parabolic barrier. A prefactor is one saddle's rate divided by exp(−barrier/kT), so it includes the zero-point energy, which the barrier leaves out. Every method's rate has r²SCAN's prefactor, in which any other mode within 15 cm⁻¹ of zero counts as 15. The modes are the whole cell's, at the lower cutoff. Structures and charges are r²SCAN's. A metal counts as bonded to O and to H within 2.65 and 2.45 Å for In and 2.7 and 2.5 Å for Sc. A bond to O is broken or made if it passes that by 0.15 Å on both sides. Coordinates are in Å from the O, the vacant site, the H or the middle of two H.", "film's_making": "The film is modelled by 6 cubic and periodic cells of 150 atoms, with no surface and no hydrogen of their own. They're fully oxidised (In at +3, Sc at +3), so no cation dopes them, and they have no carriers. A learned potential cooled each from a melt, at 30 K/ps from 1,900 to 700 K, at no pressure. Its cations began mixed at random, and cells so small can't show whether they would separate. 2 more of this film's cells were dropped for beginning to crystallise. r²SCAN relaxed the cells to zero pressure, though a cube keeps a shear stress, mostly of 1 to 2 GPa, and aged them: it put a vacancy (neutral, and +2) or a proton at each O, or a hydride beside each metal atom, relaxed, undid that and relaxed again, and kept forms that were over 0.04 eV lower with no O–O or metal–metal bond. A wider search can still find lower ones. A sputtered or ALD film isn't made so, and its structure may differ.", "known_errors": "A random sample of defects was repeated, across some tens of amorphous oxides of In or Sn with various other cations. At the same structures, 55 r²SCAN barriers differed in VASP by 0.04 eV (root mean square; 5% of their mean). Against the RPA at the same structures, 227 barriers differed by 14% of their mean in r²SCAN, 8% in HSE06, 7% in DD-PBE0 and 18% in HISS (root mean squares). On average r²SCAN's were 7% lower, and HISS's 7% higher. The following tests are of the same methods in amorphous In–Ga–Zn oxides, and not in this film. At 34 sites r²SCAN's search was repeated with twice the effort and another seed. Of their 50 lowest barriers, 37 stayed within 0.05 eV. The rest moved by a median of 24%, and three several-fold, mostly as the defect began in another form. At the full cutoff and with opposite finite differences, 12 hops' r²SCAN prefactors moved by 0.08 of a decade (root mean square; 20%), but the harmonic approximation itself wasn't tested. Converged again in cells eight times as large, in r²SCAN at the lower cutoff, 61 barriers moved by 0.10 eV (root mean square; 12% of their mean), and most where the defect rearranges the film widely. Nine more had saddles whose filled level lay over r²SCAN's conduction edge or within 0.3 eV of it, and at least four of those ionised. Even with their electrons kept at the defect, the nine fell by 25% on average (17% in HSE06 at those structures), and two by over 75%. ", "lab_check": "Nothing that this method gives for defects in this film has been checked against measurements. Against six measured amorphous oxides with Sn or Mg, HSE06's gaps were on average 31% too narrow, and HISS's and DD-PBE0's 12 and 15% off (root mean squares). What follows is of the same method in oxides of In, Ga and Zn alone. We found no measured barrier or rate that is known to be this defect's, so these values are unchecked. Models of films' anneals and transistors' drift that were built on like calculations have missed their tests against measurements.", "cell": {"atoms": "In50 Sc10 O90", "side_Å": 12.49, "film's_density_g/cm³": 6.45}, "site": "cell 1, site 82 (In4), an O that was chosen at random, apart from its cell's others", "charges": [{"charge": "+2", "start": {"vacant_O_site_in_the_perfect_film": {"its_metals_(and_how_many_O_each_has)": "In at 2.08 Å (5 O), In at 2.19 Å (6 O), In at 2.23 Å (6 O), In at 2.32 Å (6 O)", "Bader_charge_e": -1.29, "electron's_potential_energy_over_the_mean_at_O_eV": -0.33}}, "search": "13 relaxations at neighbouring places, 23 NEBs and 20 saddles", "hops": [{"hop": "the vacancy moves", "saddles_on_the_way": 3, "at_the_highest": "a rearrangement on the way", "film's_change": {"furthest_move": "O by 2.70 Å", "move_over_0.5_Å": "5 O and 1 Sc", "bonds_broken": "7 In–O and 2 Sc–O", "bonds_made": "5 In–O and 1 Sc–O"}, "saddle": {"its_unstable_mode_moves_most": "O", "moving_O's_metals": "Sc at 1.96 Å (5 O), In at 2.06 Å (6 O)", "atoms_within_3.5_Å_of_the_moving_O_xyz": "O 0.00 0.00 0.00; Sc -1.15 -0.38 1.54; In 1.27 0.27 -1.60; O 0.31 2.31 -1.27; In -1.54 2.20 -0.31; O 0.37 0.61 2.63; In 2.23 0.17 1.62; O -0.55 -2.27 1.52; O -2.61 1.00 0.95; O 2.75 1.05 -0.34; O 1.67 -1.98 -1.69; O -0.02 -0.13 -3.28; In 0.82 -3.18 0.24; O 2.36 -2.05 1.44", "imaginary_wavenumber_cm⁻¹": 108}, "end": {"metals_about_the_emptied_site": "In4"}, "end_over_the_start_eV": {"r²SCAN": -0.35, "HSE06": -0.39, "DD-PBE0": -0.39, "HISS": -0.42, "HSE06, relaxed": -0.39}, "barrier_eV": {"r²SCAN": 0.2, "HSE06": 0.25, "DD-PBE0": 0.25, "HISS": 0.33, "HSE06, relaxed": 0.24}, "barrier's_range_across_methods": {"eV": 0.13, "percent_of_their_mean": 49}, "zero-point_change_eV": -0.03, "other_saddles_that_slow_it": [{"over_r²SCAN's_highest_eV": {"r²SCAN": -0.05, "HSE06": -0.05, "DD-PBE0": -0.05, "HISS": -0.07}, "imaginary_wavenumber_cm⁻¹": 115, "zero-point_change_eV": -0.02, "prefactor_THz": {"100 °C": 2.5, "250 °C": 2.3, "400 °C": 2.2}}, {"over_r²SCAN's_highest_eV": {"r²SCAN": -0.07, "HSE06": -0.06, "DD-PBE0": -0.06, "HISS": -0.07}, "imaginary_wavenumber_cm⁻¹": 38, "zero-point_change_eV": -0.02, "prefactor_THz": {"100 °C": 4.2, "250 °C": 3.8, "400 °C": 3.7}}], "rates": {"100 °C": {"prefactor_THz": 22.0, "log10_of_the_rate_per_second": {"r²SCAN": 10.1, "HSE06": 9.3, "DD-PBE0": 9.4, "HISS": 8.5, "HSE06, relaxed": 9.5}, "range_in_decades": 1.6}, "250 °C": {"prefactor_THz": 21.0, "log10_of_the_rate_per_second": {"r²SCAN": 10.7, "HSE06": 10.1, "DD-PBE0": 10.2, "HISS": 9.5, "HSE06, relaxed": 10.2}, "range_in_decades": 1.1}, "400 °C": {"prefactor_THz": 21.0, "log10_of_the_rate_per_second": {"r²SCAN": 11.0, "HSE06": 10.6, "DD-PBE0": 10.6, "HISS": 10.1, "HSE06, relaxed": 10.6}, "range_in_decades": 0.9}}, "notes": ["Its rates count the other saddles given too, while the barrier and the prefactor beside them are those of r²SCAN's highest alone. A height over it is from single points at both saddles, as the search left them, with spin tested only at a narrow gap. Relaxed HSE06 takes HSE06's."]}, {"hop": "the vacancy moves", "saddles_on_the_way": 1, "film's_change": {"furthest_move": "O by 2.41 Å", "move_over_0.5_Å": "5 O and 1 Sc", "bonds_broken": "4 In–O and 1 Sc–O", "bonds_made": "3 In–O and 1 Sc–O"}, "saddle": {"its_unstable_mode_moves_most": "O", "moving_O's_metals": "In at 2.10 Å (5 O), Sc at 2.15 Å (6 O), In at 2.40 Å (5 O), In at 2.48 Å (6 O)", "atoms_within_3.5_Å_of_the_moving_O_xyz": "O 0.00 0.00 0.00; In -0.06 -1.15 1.75; Sc -1.44 1.24 -1.00; In 1.21 1.91 0.81; In -0.56 -1.55 -1.86; O 0.29 2.42 -1.00; O 2.06 0.04 1.68; O -2.33 -0.76 -1.05; In 2.78 -1.00 -0.06; O 2.57 0.56 -1.46; O -2.15 -1.09 1.90; O -0.73 0.77 -2.94; O 1.73 -2.74 0.27; Sc 1.10 1.61 -2.65; O -2.52 2.34 0.30", "imaginary_wavenumber_cm⁻¹": 100}, "end": {"metals_about_the_emptied_site": "In3"}, "end_over_the_start_eV": {"r²SCAN": -0.01, "HSE06": -0.06, "DD-PBE0": -0.05, "HISS": -0.09, "HSE06, relaxed": -0.08}, "barrier_eV": {"r²SCAN": 0.39, "HSE06": 0.47, "DD-PBE0": 0.47, "HISS": 0.58, "HSE06, relaxed": 0.45}, "barrier's_range_across_methods": {"eV": 0.19, "percent_of_their_mean": 40}, "zero-point_change_eV": -0.03, "rates": {"100 °C": {"prefactor_THz": 14.0, "log10_of_the_rate_per_second": {"r²SCAN": 7.9, "HSE06": 6.8, "DD-PBE0": 6.8, "HISS": 5.4, "HSE06, relaxed": 7.1}, "range_in_decades": 2.5}, "250 °C": {"prefactor_THz": 13.0, "log10_of_the_rate_per_second": {"r²SCAN": 9.4, "HSE06": 8.6, "DD-PBE0": 8.6, "HISS": 7.6, "HSE06, relaxed": 8.8}, "range_in_decades": 1.8}, "400 °C": {"prefactor_THz": 13.0, "log10_of_the_rate_per_second": {"r²SCAN": 10.2, "HSE06": 9.6, "DD-PBE0": 9.6, "HISS": 8.8, "HSE06, relaxed": 9.8}, "range_in_decades": 1.4}}}, {"hop": "the vacancy moves", "saddles_on_the_way": 1, "film's_change": {"furthest_move": "O by 2.98 Å", "move_over_0.5_Å": "5 O, 3 In and 1 Sc", "bonds_broken": "9 In–O", "bonds_made": "10 In–O"}, "saddle": {"its_unstable_mode_moves_most": "O", "moving_O's_metals": "Sc at 2.05 Å (6 O), In at 2.15 Å (6 O), In at 2.21 Å (5 O)", "atoms_within_3.5_Å_of_the_moving_O_xyz": "O 0.00 0.00 0.00; Sc 1.07 0.20 1.73; In 0.57 -0.88 -1.88; In -2.05 -0.82 0.04; O -1.52 -1.22 -1.92; O 0.64 -1.75 2.28; O -0.30 1.17 2.78; In -1.15 2.67 -0.90; O 2.67 -0.09 -1.82; In 0.44 -3.15 0.71; O -2.37 -0.49 2.20; O -1.65 -2.70 0.87; O -1.29 2.84 1.05; O 0.69 -2.98 -1.36; O 0.44 0.79 -3.24; O 3.10 -0.01 1.60", "imaginary_wavenumber_cm⁻¹": 36}, "end": {"metals_about_the_emptied_site": "In4"}, "end_over_the_start_eV": {"r²SCAN": -1.33, "HSE06": -1.38, "DD-PBE0": -1.37, "HISS": -1.39, "HSE06, relaxed": -1.38}, "barrier_eV": {"r²SCAN": 0.69, "HSE06": 0.64, "DD-PBE0": 0.65, "HISS": 0.69}, "barrier's_range_across_methods": {"eV": 0.05, "percent_of_their_mean": 7}, "zero-point_change_eV": -0.01, "rates": {"100 °C": {"prefactor_THz": 7.3, "log10_of_the_rate_per_second": {"r²SCAN": 3.6, "HSE06": 4.2, "DD-PBE0": 4.1, "HISS": 3.5}, "range_in_decades": 0.7}, "250 °C": {"prefactor_THz": 7.7, "log10_of_the_rate_per_second": {"r²SCAN": 6.2, "HSE06": 6.7, "DD-PBE0": 6.6, "HISS": 6.2}, "range_in_decades": 0.5}, "400 °C": {"prefactor_THz": 7.8, "log10_of_the_rate_per_second": {"r²SCAN": 7.7, "HSE06": 8.1, "DD-PBE0": 8.0, "HISS": 7.7}, "range_in_decades": 0.4}}, "notes": ["At the saddle, a run in relaxed HSE06 failed."]}]}, {"charge": "0", "start": {"vacant_O_site_in_the_perfect_film": {"its_metals_(and_how_many_O_each_has)": "In at 2.08 Å (5 O), In at 2.19 Å (6 O), In at 2.23 Å (6 O), In at 2.32 Å (6 O)", "Bader_charge_e": -1.29, "electron's_potential_energy_over_the_mean_at_O_eV": -0.33}, "trapped_electrons": {"of_the_highest_filled_level": "In with 4 O has 27% (and gains 0.79 e), In with 5 O has 12% (and gains 0.32 e)", "closest_of_those_metals": "In–In at 3.26 Å, against 3.74 in the perfect film"}}, "search": "14 relaxations at neighbouring places, 9 NEBs and 8 saddles", "ionising": "It can give electrons to the conduction band. In r²SCAN the lowest such way found has its top 0.64 eV over the start. That is only an upper bound, and has no rate, since the band lies well over its true edge at this k-point. That way is lower than any hop that was found at this charge, so in r²SCAN it would probably ionise first.", "hops": [{"hop": "the vacancy moves", "saddles_on_the_way": 1, "film's_change": {"furthest_move": "O by 2.98 Å", "move_over_0.5_Å": "1 O", "bonds_broken": "4 In–O", "bonds_made": "3 In–O"}, "saddle": {"its_unstable_mode_moves_most": "O", "moving_O's_metals": "In at 2.09 Å (5 O), In at 2.27 Å (5 O), In at 2.34 Å (6 O), In at 2.61 Å (6 O)", "atoms_within_3.5_Å_of_the_moving_O_xyz": "O 0.00 0.00 0.00; In -1.56 -1.29 -0.53; In 1.78 -0.08 -1.42; In 0.63 -1.25 1.88; In -1.17 1.86 -1.41; O -1.42 -1.76 1.53; O 1.16 0.77 2.38; O 0.91 1.87 -1.88; O -1.55 -0.15 -2.38; In -0.65 1.88 2.21; O 2.93 1.11 -0.03", "imaginary_wavenumber_cm⁻¹": 203}, "end": {"trapped_electrons": {"of_the_highest_filled_level": "In with 3 O has 26% (and gains 0.72 e), In with 5 O has 14% (and gains 0.39 e)", "closest_of_those_metals": "In–In at 2.94 Å, against 3.56 in the perfect film"}, "metals_about_the_emptied_site": "In3"}, "end_over_the_start_eV": {"r²SCAN": -0.82, "HSE06": -0.88, "DD-PBE0": -0.88, "HISS": -0.96, "HSE06, relaxed": -0.89}, "barrier_eV": {"r²SCAN": 1.28, "HSE06": 1.53, "DD-PBE0": 1.59, "HISS": 1.99, "HSE06, relaxed": 1.51}, "barrier's_range_across_methods": {"eV": 0.71, "percent_of_their_mean": 45}, "zero-point_change_eV": -0.07, "rates": {"100 °C": {"prefactor_THz": 72.0, "log10_of_the_rate_per_second": {"DD-PBE0": -7.6}}, "250 °C": {"prefactor_THz": 56.0, "log10_of_the_rate_per_second": {"DD-PBE0": -1.5}}, "400 °C": {"prefactor_THz": 50.0, "log10_of_the_rate_per_second": {"DD-PBE0": 1.8}}}, "notes": ["At the saddle, in r²SCAN, HSE06, HISS and relaxed HSE06, the highest filled level lies over the conduction edge or within 0.3 eV of it, so in a larger cell the band may take its electrons.", "At the saddle, in HISS, two electrons are unpaired, though the structure was found without spin.", "At the saddle, the program warns of gap_may_close in HISS."]}], "notes": ["The search went on past any minimum in which its electrons stayed on the same two metals, or in the same lone pair of a Sn, Sb or Ge, and counted that as its own site."]}], "note_on_the_runs": "A run of rough relaxations has up to four, with the time of all and the steps of the longest.", "run_times": ["rough r²SCAN relaxations of a search, in our DFT code, 8 runs (149 atoms): 71 to 539 s each on 4 vCPUs (AMD EPYC, AMD EPYC 9755).", "rough r²SCAN bands, with their saddles and descents, in our DFT code, 32 runs (149 atoms): 290 to 3,385 s each on 4 vCPUs (AMD EPYC, AMD EPYC 9755, Intel Xeon).", "r²SCAN saddle search and single point, in our DFT code, 4 runs (149 atoms): 427 to 1,339 s each on 8 vCPUs (Intel Xeon).", "single points in HSE06, DD-PBE0, HISS, with the search for lower states, in our DFT code, 8 runs (149 atoms): 39 to 226 s each on one H100.", "HSE06 saddle search and single point, in our DFT code, 3 runs (149 atoms): 33 to 39 s each on one H100.", "r²SCAN relaxation and single point, in our DFT code, 5 runs (149 atoms): 435 to 568 s each on 8 vCPUs (Intel Xeon).", "HSE06 relaxation and single point, in our DFT code, 4 runs (149 atoms): 22 to 27 s each on one H100.", "the whole cell's rough r²SCAN force constants, by finite differences, in our DFT code, 8 runs (149 atoms): 142 to 226 s each on one H100.", "single points in r²SCAN, HSE06, DD-PBE0, HISS, with the search for lower states, in our DFT code, 3 runs (149 atoms): 42 to 63 s each on one H100."]}